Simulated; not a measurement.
{"formula": "Sc2MoRh5B2", "space_group": "P4/mbm", "property": "orbital make-up of the electronic states", "method": {"name": "r²SCAN, with Löwdin's projections of the states", "program": "our DFT code", "known_error": "In our tests on 61 crystals, our DFT code and VASP agreed within 0.05 eV on a centre and 1 point on a share nine times in ten, but another choice of orbitals often changes a share by 10 to 60% of itself, and typically moves a centre by 0.1 eV, or by 0.3 for an early metal's d and 0.7 for a metal's p."}, "notes": ["Our DFT code projects the states on free atoms' orbitals, made orthogonal by Löwdin's method, and our own script averages over energy, so counts and shares are approximate.", "A shell's centre is the mean energy of the middle 80% of its filled states, over all its element's atoms, and its marks are the means around their 10% and 90% points. Its count includes its share of the bonds, so a formally empty shell has one too.", "Energies are from the Fermi level, and states are counted down to −12 eV, or −17 for Sc 3d, Mo 4d and B 2p. A shell may have gaps between its marks, so its centre is a mean and needn't be a level. Weight in a distant band can pull a mark far out, and the centre too.", "Densities of states are of both spins, and are converged to about 5%, except beside narrow peaks and in dips. Those at the Fermi level are averaged over about 0.1 eV, so beside a steep edge they take in its tail.", "The rest of the states lies in shells that aren't named, such as most elements' outer s, or in no orbital, as between the atoms. Most metals' empty p shells aren't projected on, so their neighbours' counts and shares take in part of that weight.", "The d shell of Sc is wide enough to take in part of the neighbours' states, so its weight in the filled states and at the Fermi level can be too high."], "values": {"filled_shells": {"Sc 3d": {"electrons_per_atom": 1.7, "centre_eV": -3.05, "lower_mark_eV": -5.8, "upper_mark_eV": -0.9}, "Mo 4d": {"electrons_per_atom": 5.1, "centre_eV": -2.86, "lower_mark_eV": -5.1, "upper_mark_eV": -0.4}, "Rh 4d": {"electrons_per_atom": 8.2, "centre_eV": -3.59, "lower_mark_eV": -5.9, "upper_mark_eV": -1.6}, "B 2p": {"electrons_per_atom": 2.5, "centre_eV": -4.79, "lower_mark_eV": -6.6, "upper_mark_eV": -1.4}}, "states_at_the_fermi_level_per_eV_per_atom": 0.62, "mean_states_per_eV_per_atom_in_ranges_from_the_fermi_level": {"−1.5 to 0 eV": 0.42, "−0.3 to 0 eV": 0.5, "0 to 0.3 eV": 0.67, "0 to 1.5 eV": 0.88}, "shares_at_the_fermi_level_percent": {"Rh 4d": 53, "Mo 4d": 28, "Sc 3d": 7, "B 2p": 6, "the rest": 6}, "states_at_the_fermi_level_per_eV_per_atom_of_its_element": {"Sc 3d": 0.23, "Mo 4d": 1.72, "Rh 4d": 0.67, "B 2p": 0.19}}, "structure": {"cell": {"a": 9.433, "c": 3.045}, "sites": [["Sc", "4g", 0.1763, 0.6763, 0], ["Mo", "2a", 0, 0, 0], ["Rh", "2c", 0, 0.5, 0.5], ["Rh", "8j", 0.0713, 0.223, 0.5], ["B", "4g", 0.3789, 0.8789, 0]], "relaxed_in": "r²SCAN", "starting_structure": "a guess, made by putting other elements into a known structure and scaling its cell"}, "ground_state": {"method": "r²SCAN", "program": "our DFT code", "energy_above_hull_meV_per_atom": 103, "magnetic_order": "none"}, "notes_on_the_results": {"notes": ["Within 1.5 eV of the Fermi level the density of states, per eV and atom and averaged over about 0.1 eV, is highest (1.17) at +0.70 eV. Within 1.5 eV of the Fermi level it is lowest (0.24) at −0.80 eV."]}, "run_times": {"this_property": ["Our DFT code, r²SCAN single point with density of states (20 atoms, 192 k-points, 1,078-point k-mesh for the density of states): 49 s on 16 vCPUs (Intel Xeon)."]}}